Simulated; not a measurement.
{"material": "I4₁/amd ZrSiO₄(100) on P-42₁m BaS₃(100)", "family": "junctions of semiconductors and insulators", "design": {"substrate": "BaS3", "film": "ZrSiO4", "fit": 1}, "method": "One abrupt interface between two stoichiometric slabs in vacuum, at 0 K, with the film strained to the substrate. Indices are on the axes of each space group's standard setting. Each crystal was relaxed beforehand in r²SCAN+rVV10 in VASP. The learned potential PET-MAD ranked its faces and endings, and with D3 chose the arrangement, and but for magnetic metals and some other magnets set the film's thinning and inner displacements and each slab's far face, which DFT holds as they are. r²SCAN+rVV10 in our DFT code (PAW, 480 eV, dipole correction) relaxed up to 6 Å on each side of the interface, and the same atoms of each slab alone, for up to three pairs of endings. The values are those of the pair with the highest work of separation less the cost of its two cuts, which is the potential's less what the bare slabs gain in DFT. Band edges are those of the unstrained bulk crystals in HSE06, plus any spin–orbit shift from r²SCAN in VASP, lined up by the atoms' potentials in each slab's middle, and followed to the interface along any field there.", "check_against_measurements": {"summary": "The valence offsets were compared with published measurements on 103 pairs, whatever face was measured, and the conduction offsets on 40, many of them derived from measured gaps. They were 0.91 and 0.93 eV off (root mean square). Half of the valence offsets were within 0.38 eV, but 19 missed by over 1 eV, and the worst by 3.9 eV. Sorted afterwards, those with a face that is said to be made neutral by a partly filled plane, or with a warning of a field, did no better than predicting no change, and those with a gap of over 6 eV were about 1.2 eV off. The work and the dipole are unchecked. About a fifth of the library was added after this comparison: most of its magnets, ordered alloys and semimetals, every crystal of over 24 atoms, and those with Pr, Nd or a noble gas.", "properties": {"valence offset": {"bar": "missed, with a mean error in a change of 0.92 eV, against a bar of 0.35 and 1.76 for predicting no change", "least_change_taken_as_resolved": "0.95 eV"}, "conduction offset": {"bar": "missed, with a mean error in a change of 0.70 eV, against a bar of 0.35 and 1.42 for predicting no change", "least_change_taken_as_resolved": "0.95 eV"}}}, "warnings": ["Nothing tests how far the two crystals would react in time, or whether this interface could be grown. Other faces, endings or oxygen contents can give very different values."], "substrate": {"formula": "BaS3", "space_group": "P-42_1m", "lattice_lengths_A": [6.869, 6.869, 4.164], "face": "(100)", "cells_in_the_ending": 1, "outer_planes_before_relaxing": "S, BaS at 1.2 Å, S at 2.5 Å", "on_the_relaxed_bare_face": "each element's outermost atom lies at a depth of 0.0 Å for S and 1.5 Å for Ba", "hse06_gap_eV": 2.45, "r2scan_rvv10_gap_without_spin_orbit_coupling_eV": 1.77, "spin_orbit_coupling_included": true, "bare_ionisation_energy_eV": 5.89, "bare_electron_affinity_eV": 3.44}, "film": {"formula": "ZrSiO4", "space_group": "I4_1/amd", "lattice_lengths_A": [6.605, 6.605, 5.99], "face": "(100)", "cells_in_the_ending": 1, "outer_planes_before_relaxing": "O₂, Zr₂Si₂O₄ at 1.2 Å, O₂ at 2.4 Å", "on_the_relaxed_bare_face": "each element's outermost atom lies at a depth of 0.0 Å for O, 1.0 Å for Si and 1.2 Å for Zr", "note": "The lattice lengths are the unstrained crystal's, and the bare levels the strained film's.", "hse06_gap_eV": 6.49, "r2scan_rvv10_gap_without_spin_orbit_coupling_eV": 5.27, "spin_orbit_coupling_included": true, "bare_ionisation_energy_eV": 8.83, "bare_electron_affinity_eV": 2.34}, "fit": "2 cells of ZrSiO₄(100) on 3 of BaS₃(100), with [010] along [010], in 85.8 Å² and 216 atoms; the film is strained by +4.3% and +4.0% in the plane and −2.0% along its normal", "values": {"valence_offset_eV": -3.05, "conduction_offset_eV": 0.99, "work_of_separation_J_per_m2": 0.59, "shortest_distance_across_A": 2.43, "interface_dipole_eV": -0.12, "alignment": "straddling (type I), with the lower conduction edge in BaS₃ and the higher valence edge in BaS₃"}, "standard_errors": {}, "definitions": {"valence_offset_eV": "The film's valence edge less the substrate's.", "conduction_offset_eV": "The film's conduction edge less the substrate's.", "work_of_separation_J_per_m2": "The energy to part the interface into two relaxed slabs, with the film still strained.", "shortest_distance_across_A": "The shortest distance between an atom of the substrate and one of the film.", "interface_dipole_eV": "How far joining raises the film's levels against the substrate's, from where a common vacuum level puts them."}, "search": ["the learned potential PET-MAD, with D3's dispersion, relaxed 32 placings, and has a work of separation of 0.66 J/m² for this one", "BaS₃ ends, before relaxing and in one cell of its face, in S, BaS at 1.2 Å, S at 2.5 Å", "ZrSiO₄ ends, before relaxing and in one cell of its face, in O₂, Zr₂Si₂O₄ at 1.2 Å, O₂ at 2.4 Å"], "other_endings": [], "bonding": "shortest distance across 2.43 Å (O–S, the film's atom first); contacts within 1.17 times their covalent radii and 0.7 Å of both atoms' shortest: Zr–S 2.3 per nm² at 2.67–2.71 Å, O–Ba 4.7 per nm² at 2.73–3.19 Å, Zr–Ba 1.2 per nm² at 4.53 Å", "structure": {"cell_A": [[0.0, 6.869, 0.0], [-12.491, 0.0, 0.0], [0.0, 0.0, 53.76]], "symbols": "S Ba S S S Ba S S S Ba S S S Ba S S S Ba S S S Ba S S S Ba S S S Ba S S S Ba S S S Ba S S S Ba S S S Ba S S S Ba S S S Ba S S S Ba S S S Ba S S S Ba S S S Ba S S O O Zr Zr Si Si O O O O O O O O Zr Zr Si Si O O O O O O O O Zr Zr Si Si O O O O O O O O Zr Zr Si Si O O O O O O O O Zr Zr Si Si O O O O O O O O Zr Zr Si Si O O O O O O O O Zr Zr Si Si O O O O O O O O Zr Zr Si Si O O O O O O O O Zr Zr Si Si O O O O O O O O Zr Zr Si Si O O O O O O O O Zr Zr Si Si O O O O O O O O Zr Zr Si Si O O O O O O", "substrate_atoms": 72, "positions_from_the_learned_potential_A": [[-6.19, 1.43, 7.08], [-8.35, 3.36, 8.55], [-5.07, 0.14, 8.22], [-6.19, 5.71, 9.47], [-6.34, 2.17, 10.62], [-8.36, 6.82, 11.78], [-7.47, 3.41, 11.85], [-6.34, 4.67, 13.04], [-6.15, 1.23, 14.02], [-8.33, 3.43, 15.25], [-5.03, 0.0, 15.25], [-6.15, 5.64, 16.48], [-6.34, 2.2, 17.45], [-8.33, 0.0, 18.68], [-7.46, 3.43, 18.68], [-6.34, 4.67, 19.91], [-6.15, 1.23, 20.89], [-8.39, 3.4, 22.21], [-5.1, 6.75, 22.05], [-6.26, 5.6, 23.32], [-6.58, 2.24, 24.59], [-8.33, 6.75, 26.03], [-7.17, 3.63, 26.02], [-5.44, 4.63, 26.68], [-2.03, 1.43, 7.08], [-4.18, 3.36, 8.55], [-0.91, 0.14, 8.22], [-2.03, 5.71, 9.47], [-2.18, 2.17, 10.62], [-4.19, 6.82, 11.78], [-3.31, 3.41, 11.85], [-2.18, 4.67, 13.04], [-1.99, 1.23, 14.02], [-4.16, 3.43, 15.25], [-0.86, 0.0, 15.25], [-1.99, 5.64, 16.48], [-2.18, 2.2, 17.45], [-4.16, 0.0, 18.68], [-3.3, 3.43, 18.68], [-2.18, 4.67, 19.91], [-1.99, 1.23, 20.89], [-4.15, 3.43, 22.04], [-0.8, 0.02, 22.07], [-1.87, 5.67, 23.35], [-2.1, 2.14, 24.1], [-4.18, 0.07, 25.07], [-3.45, 3.32, 25.15], [-2.39, 4.59, 26.35], [-10.36, 1.43, 7.08], [-0.02, 3.36, 8.55], [-9.24, 0.14, 8.22], [-10.35, 5.71, 9.47], [-10.5, 2.17, 10.62], [-0.03, 6.82, 11.78], [-11.64, 3.41, 11.85], [-10.5, 4.67, 13.04], [-10.31, 1.23, 14.02], [0.0, 3.43, 15.25], [-9.19, 0.0, 15.25], [-10.31, 5.64, 16.48], [-10.5, 2.2, 17.45], [0.0, 0.0, 18.68], [-11.63, 3.43, 18.68], [-10.5, 4.67, 19.91], [-10.31, 1.23, 20.89], [-12.4, 3.42, 22.24], [-9.17, 0.01, 22.15], [-10.26, 5.71, 23.47], [-10.55, 2.16, 24.75], [-0.47, 0.23, 26.09], [-11.88, 3.46, 25.69], [-10.87, 4.89, 26.87], [-10.58, 1.71, 46.68], [-11.51, 5.14, 46.68], [-6.98, 5.14, 45.51], [-8.86, 1.71, 45.51], [-5.6, 1.71, 45.65], [-10.24, 5.14, 45.65], [-6.72, 0.47, 45.67], [-9.12, 6.37, 45.67], [-6.72, 2.94, 45.67], [-9.12, 3.91, 45.67], [-11.3, 5.14, 44.32], [-10.78, 1.71, 44.32], [-7.55, 5.14, 43.51], [-8.29, 1.71, 43.51], [-10.26, 1.71, 42.31], [-5.57, 5.14, 42.31], [-8.72, 5.14, 42.32], [-7.12, 1.71, 42.32], [-9.79, 3.89, 42.31], [-6.05, 2.96, 42.31], [-9.79, 6.39, 42.31], [-6.05, 0.46, 42.31], [-8.24, 1.71, 41.11], [-7.59, 5.14, 41.11], [-10.72, 1.71, 40.27], [-11.36, 5.14, 40.27], [-7.12, 5.14, 39.07], [-8.72, 1.71, 39.07], [-5.61, 1.71, 39.07], [-10.23, 5.14, 39.07], [-6.68, 0.46, 39.07], [-9.16, 6.4, 39.07], [-6.68, 2.96, 39.07], [-9.15, 3.89, 39.07], [-11.37, 5.14, 37.87], [-10.72, 1.71, 37.87], [-7.6, 5.15, 37.04], [-8.24, 1.71, 37.04], [-10.24, 1.71, 35.84], [-5.59, 5.14, 35.84], [-8.73, 5.14, 35.84], [-7.1, 1.71, 35.84], [-9.8, 3.89, 35.84], [-6.04, 2.96, 35.84], [-9.8, 6.39, 35.84], [-6.03, 0.46, 35.84], [-8.24, 1.71, 34.64], [-7.59, 5.14, 34.64], [-10.72, 1.71, 33.8], [-11.36, 5.14, 33.8], [-7.11, 5.14, 32.63], [-8.7, 1.71, 32.63], [-5.61, 1.71, 32.61], [-10.24, 5.14, 32.6], [-6.67, 0.46, 32.6], [-9.17, 6.39, 32.59], [-6.68, 2.95, 32.59], [-9.16, 3.89, 32.59], [-11.41, 5.15, 31.41], [-10.72, 1.69, 31.41], [-7.61, 5.17, 30.59], [-8.22, 1.67, 30.58], [-10.17, 1.75, 29.47], [-5.77, 5.16, 29.32], [-8.79, 5.14, 29.41], [-7.16, 1.7, 29.28], [-9.79, 3.83, 29.49], [-6.09, 2.96, 29.29], [-9.93, 6.34, 29.38], [-6.03, 0.5, 29.18], [-8.42, 1.6, 28.2], [-7.71, 5.28, 28.22], [-4.33, 1.71, 46.68], [-5.26, 5.14, 46.68], [-0.73, 5.14, 45.51], [-2.62, 1.71, 45.51], [-11.84, 1.71, 45.65], [-4.0, 5.14, 45.65], [-0.47, 0.47, 45.67], [-2.88, 6.37, 45.67], [-0.47, 2.94, 45.67], [-2.87, 3.91, 45.67], [-5.06, 5.14, 44.32], [-4.53, 1.71, 44.32], [-1.3, 5.14, 43.51], [-2.04, 1.71, 43.51], [-4.02, 1.71, 42.31], [-11.82, 5.14, 42.31], [-2.47, 5.14, 42.32], [-0.87, 1.71, 42.32], [-3.54, 3.89, 42.31], [-12.29, 2.96, 42.31], [-3.55, 6.39, 42.31], [-12.29, 0.46, 42.31], [-2.0, 1.71, 41.11], [-1.35, 5.14, 41.11], [-4.47, 1.71, 40.27], [-5.12, 5.14, 40.27], [-0.87, 5.14, 39.07], [-2.47, 1.71, 39.07], [-11.86, 1.71, 39.07], [-3.98, 5.14, 39.07], [-0.43, 0.46, 39.07], [-2.91, 6.4, 39.07], [-0.44, 2.96, 39.07], [-2.91, 3.89, 39.07], [-5.12, 5.14, 37.87], [-4.47, 1.71, 37.87], [-1.35, 5.15, 37.04], [-1.99, 1.71, 37.04], [-4.0, 1.71, 35.84], [-11.84, 5.14, 35.84], [-2.49, 5.14, 35.84], [-0.86, 1.71, 35.84], [-3.56, 3.89, 35.84], [-12.28, 2.96, 35.84], [-3.56, 6.39, 35.84], [-12.28, 0.46, 35.84], [-2.0, 1.71, 34.64], [-1.35, 5.14, 34.64], [-4.47, 1.71, 33.8], [-5.12, 5.14, 33.8], [-0.89, 5.14, 32.62], [-2.45, 1.71, 32.63], [-11.87, 1.71, 32.63], [-4.0, 5.14, 32.58], [-0.45, 0.46, 32.6], [-2.93, 6.4, 32.59], [-0.44, 2.95, 32.6], [-2.92, 3.89, 32.59], [-5.14, 5.13, 31.37], [-4.45, 1.71, 31.39], [-1.41, 5.17, 30.6], [-1.96, 1.71, 30.55], [-3.88, 1.78, 29.44], [-11.93, 5.15, 29.39], [-2.49, 5.21, 29.32], [-0.89, 1.78, 29.26], [-3.51, 3.89, 29.32], [-12.32, 3.04, 29.29], [-3.65, 6.4, 29.26], [-12.18, 0.62, 29.12], [-2.07, 1.66, 28.14], [-1.23, 5.45, 28.28]], "relaxed_positions_A": [[-6.19, 1.43, 7.08], [-8.35, 3.36, 8.55], [-5.07, 0.14, 8.22], [-6.19, 5.71, 9.47], [-6.34, 2.17, 10.62], [-8.36, 6.82, 11.78], [-7.47, 3.41, 11.85], [-6.34, 4.67, 13.04], [-6.15, 1.23, 14.02], [-8.33, 3.43, 15.25], [-5.03, 0.0, 15.25], [-6.15, 5.64, 16.48], [-6.34, 2.2, 17.45], [-8.33, 0.0, 18.68], [-7.46, 3.43, 18.68], [-6.34, 4.67, 19.91], [-6.15, 1.23, 20.89], [-8.38, 3.41, 22.19], [-5.1, 6.79, 22.1], [-6.26, 5.63, 23.37], [-6.59, 2.23, 24.6], [-8.31, 6.71, 25.94], [-7.21, 3.63, 26.0], [-5.47, 4.63, 26.68], [-2.03, 1.43, 7.08], [-4.18, 3.36, 8.55], [-0.91, 0.14, 8.22], [-2.03, 5.71, 9.47], [-2.18, 2.17, 10.62], [-4.19, 6.82, 11.78], [-3.31, 3.41, 11.85], [-2.18, 4.67, 13.04], [-1.99, 1.23, 14.02], [-4.16, 3.43, 15.25], [-0.86, 0.0, 15.25], [-1.99, 5.64, 16.48], [-2.18, 2.2, 17.45], [-4.16, 0.0, 18.68], [-3.3, 3.43, 18.68], [-2.18, 4.67, 19.91], [-1.99, 1.23, 20.89], [-4.15, 3.45, 22.05], [-0.79, 0.04, 22.08], [-1.88, 5.67, 23.35], [-2.11, 2.16, 24.11], [-4.15, 0.11, 25.16], [-3.48, 3.32, 25.15], [-2.4, 4.56, 26.38], [-10.36, 1.43, 7.08], [-0.02, 3.36, 8.55], [-9.24, 0.14, 8.22], [-10.35, 5.71, 9.47], [-10.5, 2.17, 10.62], [-0.03, 6.82, 11.78], [-11.64, 3.41, 11.85], [-10.5, 4.67, 13.04], [-10.31, 1.23, 14.02], [0.0, 3.43, 15.25], [-9.19, 0.0, 15.25], [-10.31, 5.64, 16.48], [-10.5, 2.2, 17.45], [0.0, 0.0, 18.68], [-11.63, 3.43, 18.68], [-10.5, 4.67, 19.91], [-10.31, 1.23, 20.89], [-12.43, 3.42, 22.19], [-9.18, 0.02, 22.16], [-10.29, 5.7, 23.48], [-10.57, 2.17, 24.78], [-0.41, 0.11, 25.9], [-11.91, 3.46, 25.7], [-10.86, 4.87, 26.89], [-10.58, 1.69, 46.65], [-11.51, 5.12, 46.65], [-6.98, 5.12, 45.48], [-8.86, 1.69, 45.48], [-5.6, 1.69, 45.62], [-10.24, 5.12, 45.62], [-6.72, 0.46, 45.64], [-9.12, 6.36, 45.64], [-6.72, 2.92, 45.64], [-9.12, 3.89, 45.64], [-11.3, 5.12, 44.29], [-10.78, 1.69, 44.29], [-7.55, 5.13, 43.48], [-8.29, 1.69, 43.48], [-10.26, 1.69, 42.28], [-5.57, 5.13, 42.28], [-8.72, 5.12, 42.29], [-7.12, 1.69, 42.29], [-9.79, 3.88, 42.28], [-6.05, 2.94, 42.28], [-9.79, 6.37, 42.28], [-6.05, 0.44, 42.28], [-8.24, 1.69, 41.08], [-7.59, 5.13, 41.08], [-10.72, 1.7, 40.24], [-11.36, 5.12, 40.24], [-7.12, 5.13, 39.04], [-8.72, 1.69, 39.04], [-5.61, 1.69, 39.04], [-10.23, 5.13, 39.04], [-6.68, 0.44, 39.05], [-9.16, 6.38, 39.04], [-6.68, 2.94, 39.04], [-9.15, 3.88, 39.04], [-11.37, 5.13, 37.85], [-10.72, 1.69, 37.84], [-7.6, 5.13, 37.01], [-8.24, 1.69, 37.01], [-10.24, 1.69, 35.81], [-5.59, 5.13, 35.81], [-8.73, 5.13, 35.81], [-7.1, 1.69, 35.81], [-9.8, 3.87, 35.81], [-6.04, 2.95, 35.81], [-9.8, 6.38, 35.81], [-6.03, 0.44, 35.81], [-8.24, 1.69, 34.61], [-7.59, 5.13, 34.61], [-10.72, 1.7, 33.77], [-11.36, 5.12, 33.77], [-7.1, 5.12, 32.58], [-8.7, 1.69, 32.58], [-5.6, 1.69, 32.57], [-10.24, 5.13, 32.56], [-6.66, 0.44, 32.57], [-9.17, 6.38, 32.57], [-6.67, 2.94, 32.56], [-9.17, 3.87, 32.56], [-11.42, 5.14, 31.39], [-10.71, 1.68, 31.39], [-7.62, 5.17, 30.57], [-8.21, 1.64, 30.56], [-10.17, 1.73, 29.42], [-5.79, 5.15, 29.27], [-8.8, 5.13, 29.38], [-7.17, 1.7, 29.24], [-9.76, 3.8, 29.49], [-6.12, 2.97, 29.27], [-9.94, 6.32, 29.36], [-6.01, 0.51, 29.12], [-8.43, 1.58, 28.18], [-7.72, 5.29, 28.2], [-4.33, 1.69, 46.65], [-5.26, 5.12, 46.65], [-0.73, 5.12, 45.48], [-2.62, 1.69, 45.48], [-11.84, 1.69, 45.62], [-4.0, 5.12, 45.62], [-0.47, 0.46, 45.64], [-2.88, 6.36, 45.64], [-0.47, 2.92, 45.64], [-2.87, 3.89, 45.64], [-5.06, 5.12, 44.29], [-4.53, 1.69, 44.29], [-1.3, 5.13, 43.48], [-2.04, 1.69, 43.48], [-4.02, 1.69, 42.28], [-11.82, 5.13, 42.28], [-2.47, 5.12, 42.29], [-0.87, 1.69, 42.29], [-3.55, 3.88, 42.28], [-12.29, 2.94, 42.28], [-3.55, 6.37, 42.28], [-12.29, 0.44, 42.28], [-2.0, 1.69, 41.08], [-1.35, 5.13, 41.08], [-4.47, 1.7, 40.24], [-5.12, 5.12, 40.24], [-0.87, 5.13, 39.04], [-2.47, 1.69, 39.04], [-11.86, 1.69, 39.04], [-3.98, 5.13, 39.04], [-0.43, 0.44, 39.05], [-2.91, 6.38, 39.04], [-0.44, 2.94, 39.04], [-2.91, 3.88, 39.04], [-5.12, 5.13, 37.85], [-4.47, 1.69, 37.84], [-1.35, 5.13, 37.01], [-2.0, 1.69, 37.01], [-4.0, 1.69, 35.81], [-11.84, 5.13, 35.81], [-2.49, 5.13, 35.81], [-0.86, 1.69, 35.81], [-3.56, 3.87, 35.81], [-12.28, 2.95, 35.81], [-3.56, 6.38, 35.81], [-12.28, 0.44, 35.81], [-2.0, 1.69, 34.61], [-1.35, 5.13, 34.61], [-4.47, 1.7, 33.77], [-5.12, 5.12, 33.77], [-0.89, 5.12, 32.57], [-2.46, 1.69, 32.58], [-11.86, 1.69, 32.58], [-4.0, 5.12, 32.54], [-0.44, 0.45, 32.57], [-2.93, 6.38, 32.57], [-0.44, 2.94, 32.57], [-2.93, 3.87, 32.57], [-5.15, 5.12, 31.35], [-4.44, 1.69, 31.36], [-1.44, 5.14, 30.58], [-1.95, 1.68, 30.52], [-3.87, 1.75, 29.38], [-11.95, 5.17, 29.35], [-2.5, 5.19, 29.27], [-0.89, 1.77, 29.21], [-3.5, 3.85, 29.31], [-12.35, 3.06, 29.25], [-3.67, 6.37, 29.22], [-12.16, 0.64, 29.1], [-2.11, 1.63, 28.13], [-1.22, 5.51, 28.28]], "largest_force_eV_per_A": 0.025}, "notes_on_the_results": {"warnings": ["In the slab of ZrSiO₄, the elements' potentials have shifted from the bulk's by amounts that differ by 0.47 eV, and their mean places its edges."]}, "run_times": ["structure search with the learned potential PET-MAD and D3 (216 atoms): 668 s on 16 vCPUs (AMD EPYC).", "r²SCAN+rVV10 potentials and edges of a bulk crystal in our DFT code, 2 runs (8 to 12 atoms): 5 to 10 s each on 16 vCPUs (AMD EPYC, Intel Xeon).", "HSE06 band edges of a bulk crystal in our DFT code, 2 runs (8 to 12 atoms): 9 to 15 s each on 16 vCPUs (AMD EPYC, Intel Xeon).", "r²SCAN+rVV10 relaxation of a slab in our DFT code, 3 runs (72 to 216 atoms): 64 to 327 s each on 16 vCPUs (AMD EPYC).", "r²SCAN+rVV10 single point of a slab in our DFT code, 3 runs (72 to 216 atoms): 32 to 204 s each on 16 vCPUs (AMD EPYC)."]}